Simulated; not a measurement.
{"material": "C2/m Zn₂V₂O₇(110) on P6₃/mmc Al₅C₃N(0001)", "family": "junctions of semiconductors and insulators", "design": {"substrate": "Al5C3N", "film": "Zn2V2O7", "fit": 1}, "method": "One abrupt interface between two stoichiometric slabs in vacuum, at 0 K, with the film strained to the substrate. Indices are on the axes of each space group's standard setting. Each crystal was relaxed beforehand in r²SCAN+rVV10 in VASP. The learned potential PET-MAD ranked its faces and endings, and with D3 chose the arrangement, and but for magnetic metals and some other magnets set the film's thinning and inner displacements and each slab's far face, which DFT holds as they are. r²SCAN+rVV10 in our DFT code (PAW, 480 eV, dipole correction) relaxed up to 6 Å on each side of the interface, and the same atoms of each slab alone, for up to three pairs of endings. The values are those of the pair with the highest work of separation less the cost of its two cuts, which is the potential's less what the bare slabs gain in DFT. Band edges are those of the unstrained bulk crystals in HSE06, plus any spin–orbit shift from r²SCAN in VASP, lined up by the atoms' potentials in each slab's middle, and followed to the interface along any field there.", "check_against_measurements": {"summary": "The valence offsets were compared with published measurements on 103 pairs, whatever face was measured, and the conduction offsets on 40, many of them derived from measured gaps. They were 0.91 and 0.93 eV off (root mean square). Half of the valence offsets were within 0.38 eV, but 19 missed by over 1 eV, and the worst by 3.9 eV. Sorted afterwards, those with a face that is said to be made neutral by a partly filled plane, or with a warning of a field, did no better than predicting no change, and those with a gap of over 6 eV were about 1.2 eV off. The work and the dipole are unchecked. About a fifth of the library was added after this comparison: most of its magnets, ordered alloys and semimetals, every crystal of over 24 atoms, and those with Pr, Nd or a noble gas.", "properties": {"valence offset": {"bar": "missed, with a mean error in a change of 0.92 eV, against a bar of 0.35 and 1.76 for predicting no change", "least_change_taken_as_resolved": "0.95 eV"}, "conduction offset": {"bar": "missed, with a mean error in a change of 0.70 eV, against a bar of 0.35 and 1.42 for predicting no change", "least_change_taken_as_resolved": "0.95 eV"}}}, "warnings": ["Nothing tests how far the two crystals would react in time, or whether this interface could be grown. Other faces, endings or oxygen contents can give very different values."], "caution": "Some of these results are doubtful; see the notes after them.", "substrate": {"formula": "Al5C3N", "space_group": "P6_3/mmc", "lattice_lengths_A": [3.322, 3.322, 20.757], "face": "(0001)", "cells_in_the_ending": 1, "outer_planes_before_relaxing": "AlC, Al at 2.2 Å", "on_the_relaxed_bare_face": "each element's outermost atom lies at a depth of 0.0 Å for Al, 0.2 Å for C and 8.4 Å for N", "hse06_gap_eV": 2.3, "r2scan_rvv10_gap_without_spin_orbit_coupling_eV": 1.8, "spin_orbit_coupling_included": false, "bare_ionisation_energy_eV": 4.83, "bare_electron_affinity_eV": 2.53}, "film": {"formula": "Zn2V2O7", "space_group": "C2/m", "lattice_lengths_A": [6.448, 8.465, 4.968], "face": "(110)", "cells_in_the_ending": 1, "outer_planes_before_relaxing": "O₂, Zn at 0.6 Å, V at 0.9 Å, O₂ at 2.0 Å", "on_the_relaxed_bare_face": "each element's outermost atom lies at a depth of 0.0 Å for O, 0.5 Å for Zn and 0.6 Å for V", "note": "The lattice lengths are the unstrained crystal's, and the bare levels the strained film's.", "hse06_gap_eV": 3.45, "r2scan_rvv10_gap_without_spin_orbit_coupling_eV": 2.27, "spin_orbit_coupling_included": true, "bare_ionisation_energy_eV": 8.72, "bare_electron_affinity_eV": 5.27}, "fit": "3 cells of Zn₂V₂O₇(110) on 8 of Al₅C₃N(0001), with [1-12] along [11-20], in 76.5 Å² and 276 atoms; the film is strained by +2.2% and −4.6% in the plane and +2.1% along its normal", "values": {"valence_offset_eV": -2.59, "conduction_offset_eV": -1.44, "work_of_separation_J_per_m2": 1.23, "shortest_distance_across_A": 1.85, "interface_dipole_eV": 1.3, "alignment": "staggered (type II), with the lower conduction edge in Zn₂V₂O₇ and the higher valence edge in Al₅C₃N"}, "standard_errors": {"valence_offset_eV": 0.2, "conduction_offset_eV": 0.2, "interface_dipole_eV": 0.2}, "definitions": {"valence_offset_eV": "The film's valence edge less the substrate's.", "conduction_offset_eV": "The film's conduction edge less the substrate's.", "work_of_separation_J_per_m2": "The energy to part the interface into two relaxed slabs, with the film still strained.", "shortest_distance_across_A": "The shortest distance between an atom of the substrate and one of the film.", "interface_dipole_eV": "How far joining raises the film's levels against the substrate's, from where a common vacuum level puts them.", "standard_errors": "Rough allowances for tied endings, a field in a slab, charge in r²SCAN's bands or a semimetal's gap on the k-mesh. They aren't statistical, and leave out the method's own error."}, "search": ["the learned potential PET-MAD, with D3's dispersion, relaxed 32 placings of 2 pairs of endings, and has a work of separation of 1.27 J/m² for this one", "Al₅C₃N ends, before relaxing and in one cell of its face, in AlC, Al at 2.2 Å", "Zn₂V₂O₇ ends, before relaxing and in one cell of its face, in O₂, Zn at 0.6 Å, V at 0.9 Å, O₂ at 2.0 Å"], "other_endings": ["in the same DFT with Al₅C₃N ending in AlN, AlC at 2.1 Å, which ranks 0.40 J/m² behind: valence offset −2.81 eV, conduction offset −1.66 eV, dipole +0.64 eV and work of separation 0.82 J/m², with a bare ionisation energy of 5.27 eV for Al₅C₃N and O–Al nearest across (its joined cell's furthest atom, of O, moved 1.95 Å; less sure, for a field in a slab, charge in r²SCAN's own bands, a rearranged joined cell and a rearranged bare slab)"], "bonding": "shortest distance across 1.85 Å (O–Al, the film's atom first); contacts within 1.17 times their covalent radii and 0.7 Å of both atoms' shortest: O–Al 9.2 per nm² at 1.85–1.97 Å, V–C 1.3 per nm² at 1.89 Å", "structure": {"cell_A": [[-6.645, 0.0, 0.0], [3.322, -11.509, 0.0], [0.0, 0.0, 53.76]], "symbols": "Al N Al C Al C Al C Al Al N Al C Al C Al C Al Al N Al C Al C Al C Al Al N Al C Al C Al C Al Al N Al C Al C Al C Al Al N Al C Al C Al C Al Al N Al C Al C Al C Al Al N Al C Al C Al C Al Al N Al C Al C Al C Al Al N Al C Al C Al C Al Al N Al C Al C Al C Al Al N Al C Al C Al C Al Al N Al C Al C Al C Al Al N Al C Al C Al C Al Al N Al C Al C Al C Al Al N Al C Al C Al C Al O O Zn V O O O V Zn O O O O Zn V O O O V Zn O O O O Zn V O O O V Zn O O O O Zn V O O O V Zn O O O O Zn V O O O V Zn O O O O Zn V O O O V Zn O O O O Zn V O O O V Zn O O O O Zn V O O O V Zn O O O O Zn V O O O V Zn O O O O Zn V O O O V Zn O O O O Zn V O O O V Zn O O O O Zn V O O O V Zn O O", "substrate_atoms": 144, "positions_from_the_learned_potential_A": [[0.0, -7.68, 6.71], [-1.66, -8.63, 6.57], [-1.66, -8.64, 8.6], [0.0, -7.68, 8.92], [0.0, -7.67, 10.83], [-1.66, -8.63, 11.82], [-1.66, -6.71, 12.81], [-1.66, -6.71, 14.73], [-1.66, -8.63, 15.02], [-1.66, -6.71, 17.01], [-1.66, -8.63, 17.01], [-1.66, -8.63, 19.0], [-1.66, -6.71, 19.29], [-1.63, -6.74, 21.22], [-1.64, -8.64, 22.18], [0.06, -7.7, 23.22], [0.13, -7.69, 25.13], [-1.54, -8.67, 25.55], [-1.66, -4.8, 6.71], [-3.32, -5.76, 6.57], [-3.32, -5.76, 8.6], [-1.66, -4.8, 8.92], [-1.66, -4.8, 10.83], [-3.32, -5.75, 11.82], [-3.32, -3.84, 12.81], [-3.32, -3.84, 14.73], [-3.32, -5.75, 15.02], [-3.32, -3.84, 17.01], [-3.32, -5.75, 17.01], [-3.32, -5.75, 19.0], [-3.32, -3.84, 19.29], [-3.34, -3.84, 21.21], [-3.35, -5.74, 22.21], [-1.68, -4.82, 23.15], [-1.69, -4.77, 25.05], [-3.21, -5.8, 25.59], [-3.32, -1.92, 6.71], [-4.98, -2.88, 6.57], [-4.98, -2.88, 8.6], [-3.32, -1.92, 8.92], [-3.32, -1.92, 10.83], [-4.98, -2.88, 11.82], [-4.98, -0.96, 12.81], [-4.98, -0.96, 14.73], [-4.98, -2.88, 15.02], [-4.98, -0.96, 17.01], [-4.98, -2.88, 17.01], [-4.98, -2.88, 19.0], [-4.98, -0.96, 19.29], [-4.99, -0.93, 21.21], [-5.0, -2.9, 22.2], [-3.36, -1.9, 23.15], [-3.34, -1.92, 25.04], [-5.02, -2.67, 25.56], [-3.32, -7.68, 6.71], [1.66, -8.63, 6.57], [1.66, -8.64, 8.6], [-3.32, -7.68, 8.92], [-3.32, -7.67, 10.83], [1.66, -8.63, 11.82], [1.66, -6.71, 12.81], [1.66, -6.71, 14.73], [1.66, -8.63, 15.02], [1.66, -6.71, 17.01], [1.66, -8.63, 17.01], [1.66, -8.63, 19.0], [1.66, -6.71, 19.29], [1.67, -6.71, 21.22], [1.68, -8.64, 22.18], [-3.28, -7.68, 23.19], [-3.19, -7.65, 25.08], [1.84, -8.61, 25.6], [-4.98, -4.8, 6.71], [0.0, -5.76, 6.57], [0.0, -5.76, 8.6], [-4.98, -4.8, 8.92], [-4.98, -4.8, 10.83], [0.0, -5.75, 11.82], [0.0, -3.84, 12.81], [0.0, -3.84, 14.73], [0.0, -5.75, 15.02], [0.0, -3.84, 17.01], [0.0, -5.75, 17.01], [0.0, -5.75, 19.0], [0.0, -3.84, 19.29], [0.01, -3.83, 21.21], [0.02, -5.75, 22.22], [-5.0, -4.79, 23.27], [-5.04, -4.78, 25.38], [-0.2, -5.86, 25.6], [0.0, -1.92, 6.71], [-1.66, -2.88, 6.57], [-1.66, -2.88, 8.6], [0.0, -1.92, 8.92], [0.0, -1.92, 10.83], [-1.66, -2.88, 11.82], [-1.66, -0.96, 12.81], [-1.66, -0.96, 14.73], [-1.66, -2.88, 15.02], [-1.66, -0.96, 17.01], [-1.66, -2.88, 17.01], [-1.66, -2.88, 19.0], [-1.66, -0.96, 19.29], [-1.67, -0.95, 21.21], [-1.67, -2.88, 22.16], [0.0, -1.88, 23.16], [-0.04, -1.9, 25.05], [-1.69, -2.86, 25.27], [1.66, -10.55, 6.71], [-3.32, -0.0, 6.57], [-3.32, -0.0, 8.6], [1.66, -10.55, 8.92], [1.66, -10.55, 10.83], [-3.32, -0.0, 11.82], [0.0, -9.59, 12.81], [0.0, -9.59, 14.73], [-3.32, -0.0, 15.02], [0.0, -9.59, 17.01], [-3.32, -0.0, 17.01], [-3.32, -0.0, 19.0], [0.0, -9.59, 19.29], [-0.0, -9.6, 21.21], [-0.02, -11.5, 22.17], [1.64, -10.54, 23.24], [1.6, -10.52, 25.15], [-3.38, -0.02, 25.57], [-1.66, -10.55, 6.71], [-6.64, -0.0, 6.57], [-6.64, -0.0, 8.6], [-1.66, -10.55, 8.92], [-1.66, -10.55, 10.83], [0.0, 0.0, 11.82], [-3.32, -9.59, 12.81], [-3.32, -9.59, 14.73], [0.0, 0.0, 15.02], [-3.32, -9.59, 17.01], [0.0, 0.0, 17.01], [0.0, 0.0, 19.0], [-3.32, -9.59, 19.29], [-3.33, -9.6, 21.21], [3.31, -11.5, 22.17], [-1.69, -10.56, 23.24], [-1.73, -10.59, 25.15], [-0.1, -0.0, 25.61], [-5.34, -1.5, 47.19], [-2.39, -9.19, 47.09], [-0.54, -1.23, 46.55], [-3.9, -9.42, 46.33], [2.71, -10.97, 45.59], [-3.96, -8.29, 44.99], [-0.29, -1.84, 44.66], [-0.49, -3.25, 43.74], [-0.47, -0.04, 43.58], [-2.01, -10.98, 43.0], [0.96, -11.48, 42.91], [-0.31, -1.63, 42.07], [2.59, -9.72, 41.93], [-2.23, -9.19, 41.45], [1.09, -9.83, 41.16], [0.87, -11.24, 40.23], [-5.48, -0.94, 39.91], [-1.88, -9.82, 39.58], [-2.1, -11.23, 38.65], [-2.1, -0.36, 38.36], [3.05, -11.36, 37.89], [-4.03, -7.96, 37.73], [-1.95, -9.62, 36.95], [0.94, -10.06, 36.79], [-3.88, -9.53, 36.31], [-0.56, -2.5, 36.03], [-4.1, -7.75, 35.1], [-0.49, -1.29, 34.78], [-3.53, -10.16, 34.45], [-0.43, -0.07, 33.52], [-3.75, -8.38, 33.23], [-1.96, -0.12, 32.84], [-5.61, -0.53, 32.54], [-3.63, -9.98, 31.74], [-0.69, -2.63, 31.56], [1.11, -9.55, 31.1], [-2.27, -10.76, 30.89], [-5.55, -0.8, 30.0], [-1.99, -1.63, 29.42], [1.16, -10.36, 29.24], [-1.95, -0.28, 28.37], [-5.26, -1.06, 28.13], [2.31, -8.47, 27.52], [-0.39, -0.31, 27.51], [-2.02, -5.33, 47.19], [-2.39, -1.52, 47.09], [-3.86, -5.07, 46.55], [-3.9, -1.75, 46.33], [-3.94, -3.3, 45.59], [-3.96, -0.61, 44.99], [-3.61, -5.68, 44.66], [-3.81, -7.09, 43.74], [-3.79, -3.88, 43.58], [-2.01, -3.31, 43.0], [0.96, -3.81, 42.91], [-3.63, -5.47, 42.07], [-4.06, -2.05, 41.93], [-2.23, -1.51, 41.45], [-5.55, -2.16, 41.16], [0.87, -3.57, 40.23], [-2.16, -4.78, 39.91], [-1.88, -2.15, 39.58], [-2.1, -3.56, 38.65], [-5.43, -4.2, 38.36], [-3.6, -3.68, 37.89], [-4.03, -0.29, 37.73], [-1.95, -1.94, 36.95], [-5.71, -2.39, 36.79], [-3.88, -1.86, 36.31], [-3.88, -6.34, 36.03], [-4.1, -0.08, 35.1], [-3.81, -5.12, 34.78], [-3.53, -2.49, 34.45], [-3.75, -3.91, 33.52], [-3.75, -0.71, 33.23], [-5.28, -3.83, 32.75], [-2.36, -4.35, 32.57], [-3.53, -2.19, 31.6], [-4.13, -6.39, 31.66], [-5.47, -2.3, 31.36], [-2.14, -2.85, 30.77], [-2.21, -4.31, 29.91], [1.37, -5.04, 29.54], [-5.08, -2.94, 27.44], [-5.07, -4.71, 27.24], [-1.74, -5.4, 28.4], [-3.45, -0.37, 27.47], [-3.44, -5.46, 27.4], [1.3, -9.17, 47.19], [0.93, -5.36, 47.09], [-0.54, -8.91, 46.55], [-0.58, -5.58, 46.33], [-0.61, -7.13, 45.59], [-0.64, -4.45, 44.99], [-0.29, -9.51, 44.66], [-0.49, -10.92, 43.74], [-0.47, -7.72, 43.58], [1.31, -7.15, 43.0], [-2.36, -7.65, 42.91], [-0.31, -9.3, 42.07], [-0.74, -5.88, 41.93], [1.09, -5.35, 41.45], [-2.23, -5.99, 41.16], [-2.45, -7.41, 40.23], [1.16, -8.61, 39.91], [1.44, -5.98, 39.58], [1.22, -7.4, 38.65], [-2.1, -8.04, 38.36], [-0.27, -7.52, 37.89], [-0.71, -4.13, 37.73], [1.37, -5.78, 36.95], [-2.39, -6.23, 36.79], [-0.56, -5.7, 36.31], [-0.56, -10.18, 36.03], [-0.78, -3.92, 35.1], [-0.49, -8.96, 34.78], [-0.21, -6.33, 34.45], [-0.43, -7.74, 33.52], [-0.43, -4.55, 33.23], [-1.95, -7.75, 32.73], [0.96, -8.33, 32.67], [-0.3, -5.89, 31.67], [-0.78, -10.23, 31.32], [-2.25, -6.14, 31.33], [1.14, -6.23, 30.68], [0.82, -7.79, 29.94], [-2.64, -9.78, 29.38], [-2.41, -7.07, 29.4], [-2.79, -8.4, 28.42], [0.46, -8.59, 28.25], [-0.07, -5.57, 27.43], [-1.33, -8.56, 27.45]], "relaxed_positions_A": [[0.0, -7.68, 6.71], [-1.66, -8.63, 6.57], [-1.66, -8.64, 8.6], [0.0, -7.68, 8.92], [0.0, -7.67, 10.83], [-1.66, -8.63, 11.82], [-1.66, -6.71, 12.81], [-1.66, -6.71, 14.73], [-1.66, -8.63, 15.02], [-1.66, -6.71, 17.01], [-1.66, -8.63, 17.01], [-1.66, -8.63, 19.0], [-1.66, -6.71, 19.29], [-1.63, -6.74, 21.22], [-1.64, -8.64, 22.19], [0.06, -7.7, 23.23], [0.14, -7.7, 25.15], [-1.54, -8.67, 25.58], [-1.66, -4.8, 6.71], [-3.32, -5.76, 6.57], [-3.32, -5.76, 8.6], [-1.66, -4.8, 8.92], [-1.66, -4.8, 10.83], [-3.32, -5.75, 11.82], [-3.32, -3.84, 12.81], [-3.32, -3.84, 14.73], [-3.32, -5.75, 15.02], [-3.32, -3.84, 17.01], [-3.32, -5.75, 17.01], [-3.32, -5.75, 19.0], [-3.32, -3.84, 19.29], [-3.34, -3.85, 21.21], [-3.35, -5.74, 22.22], [-1.68, -4.81, 23.16], [-1.69, -4.77, 25.07], [-3.22, -5.81, 25.61], [-3.32, -1.92, 6.71], [-4.98, -2.88, 6.57], [-4.98, -2.88, 8.6], [-3.32, -1.92, 8.92], [-3.32, -1.92, 10.83], [-4.98, -2.88, 11.82], [-4.98, -0.96, 12.81], [-4.98, -0.96, 14.73], [-4.98, -2.88, 15.02], [-4.98, -0.96, 17.01], [-4.98, -2.88, 17.01], [-4.98, -2.88, 19.0], [-4.98, -0.96, 19.29], [-4.99, -0.92, 21.21], [-5.0, -2.9, 22.21], [-3.35, -1.91, 23.15], [-3.35, -1.94, 25.05], [-5.02, -2.69, 25.59], [-3.32, -7.68, 6.71], [1.66, -8.63, 6.57], [1.66, -8.64, 8.6], [-3.32, -7.68, 8.92], [-3.32, -7.67, 10.83], [1.66, -8.63, 11.82], [1.66, -6.71, 12.81], [1.66, -6.71, 14.73], [1.66, -8.63, 15.02], [1.66, -6.71, 17.01], [1.66, -8.63, 17.01], [1.66, -8.63, 19.0], [1.66, -6.71, 19.29], [1.67, -6.71, 21.22], [1.68, -8.63, 22.19], [-3.29, -7.68, 23.18], [-3.19, -7.66, 25.08], [1.86, -8.62, 25.63], [-4.98, -4.8, 6.71], [0.0, -5.76, 6.57], [0.0, -5.76, 8.6], [-4.98, -4.8, 8.92], [-4.98, -4.8, 10.83], [0.0, -5.75, 11.82], [0.0, -3.84, 12.81], [0.0, -3.84, 14.73], [0.0, -5.75, 15.02], [0.0, -3.84, 17.01], [0.0, -5.75, 17.01], [0.0, -5.75, 19.0], [0.0, -3.84, 19.29], [0.01, -3.83, 21.21], [0.02, -5.75, 22.24], [-5.01, -4.79, 23.27], [-5.05, -4.78, 25.38], [-0.19, -5.86, 25.63], [0.0, -1.92, 6.71], [-1.66, -2.88, 6.57], [-1.66, -2.88, 8.6], [0.0, -1.92, 8.92], [0.0, -1.92, 10.83], [-1.66, -2.88, 11.82], [-1.66, -0.96, 12.81], [-1.66, -0.96, 14.73], [-1.66, -2.88, 15.02], [-1.66, -0.96, 17.01], [-1.66, -2.88, 17.01], [-1.66, -2.88, 19.0], [-1.66, -0.96, 19.29], [-1.67, -0.95, 21.21], [-1.67, -2.88, 22.18], [0.0, -1.89, 23.17], [-0.05, -1.9, 25.07], [-1.69, -2.87, 25.29], [1.66, -10.55, 6.71], [-3.32, -0.0, 6.57], [-3.32, -0.0, 8.6], [1.66, -10.55, 8.92], [1.66, -10.55, 10.83], [-3.32, 0.0, 11.82], [0.0, -9.59, 12.81], [0.0, -9.59, 14.73], [-3.32, 0.0, 15.02], [0.0, -9.59, 17.01], [-3.32, 0.0, 17.01], [-3.32, 0.0, 19.0], [0.0, -9.59, 19.29], [-0.01, -9.6, 21.21], [-0.02, -11.5, 22.19], [1.64, -10.53, 23.23], [1.6, -10.52, 25.16], [-3.37, -0.05, 25.59], [-1.66, -10.55, 6.71], [-6.64, -0.0, 6.57], [-6.64, -0.0, 8.6], [-1.66, -10.55, 8.92], [-1.66, -10.55, 10.83], [0.0, 0.0, 11.82], [-3.32, -9.59, 12.81], [-3.32, -9.59, 14.73], [0.0, 0.0, 15.02], [-3.32, -9.59, 17.01], [0.0, 0.0, 17.01], [0.0, 0.0, 19.0], [-3.32, -9.59, 19.29], [-3.33, -9.6, 21.21], [3.31, -11.5, 22.19], [-1.69, -10.56, 23.24], [-1.72, -10.58, 25.17], [-0.1, -0.03, 25.64], [-5.35, -1.45, 47.16], [-2.4, -9.14, 47.05], [-0.54, -1.18, 46.51], [-3.91, -9.37, 46.3], [2.7, -10.92, 45.55], [-3.97, -8.24, 44.96], [-0.29, -1.79, 44.63], [-0.5, -3.2, 43.71], [-0.47, 0.0, 43.55], [-2.02, -10.94, 42.97], [0.96, -11.44, 42.88], [-0.31, -1.58, 42.04], [2.58, -9.67, 41.89], [-2.24, -9.14, 41.42], [1.08, -9.78, 41.13], [0.86, -11.2, 40.2], [-5.49, -0.89, 39.88], [-1.89, -9.77, 39.55], [-2.11, -11.18, 38.62], [-2.11, -0.32, 38.33], [3.04, -11.31, 37.86], [-4.04, -7.92, 37.7], [-1.96, -9.57, 36.92], [0.93, -10.02, 36.76], [-3.89, -9.48, 36.28], [-0.57, -2.46, 36.0], [-4.11, -7.71, 35.07], [-0.5, -1.24, 34.74], [-3.54, -10.12, 34.41], [-0.43, -0.02, 33.49], [-3.76, -8.34, 33.2], [-1.98, -0.11, 32.82], [-5.61, -0.53, 32.54], [-3.64, -10.0, 31.78], [-0.7, -2.63, 31.59], [1.13, -9.57, 31.11], [-2.25, -10.75, 30.91], [-5.54, -0.81, 30.0], [-1.97, -1.64, 29.44], [1.16, -10.36, 29.26], [-1.95, -0.27, 28.38], [-5.26, -1.08, 28.13], [2.31, -8.47, 27.54], [-0.4, -0.3, 27.53], [-2.03, -5.28, 47.16], [-2.4, -1.47, 47.05], [-3.87, -5.02, 46.51], [-3.91, -1.7, 46.3], [-3.94, -3.25, 45.55], [-3.97, -0.57, 44.96], [-3.62, -5.63, 44.63], [-3.82, -7.04, 43.71], [-3.79, -3.83, 43.55], [-2.02, -3.26, 42.97], [0.96, -3.76, 42.88], [-3.64, -5.42, 42.04], [-4.07, -2.0, 41.89], [-2.24, -1.47, 41.42], [-5.56, -2.11, 41.13], [0.86, -3.52, 40.2], [-2.17, -4.73, 39.88], [-1.89, -2.1, 39.55], [-2.11, -3.51, 38.62], [-5.43, -4.15, 38.33], [-3.6, -3.64, 37.86], [-4.04, -0.24, 37.7], [-1.96, -1.89, 36.92], [-5.72, -2.34, 36.76], [-3.89, -1.81, 36.28], [-3.89, -6.29, 36.0], [-4.11, -0.03, 35.07], [-3.82, -5.08, 34.74], [-3.54, -2.44, 34.41], [-3.76, -3.86, 33.49], [-3.76, -0.66, 33.2], [-5.29, -3.83, 32.73], [-2.36, -4.35, 32.57], [-3.54, -2.23, 31.62], [-4.11, -6.38, 31.69], [-5.48, -2.29, 31.32], [-2.14, -2.84, 30.78], [-2.19, -4.33, 29.92], [1.37, -5.03, 29.58], [-5.09, -2.95, 27.46], [-5.07, -4.72, 27.27], [-1.74, -5.4, 28.39], [-3.44, -0.37, 27.48], [-3.45, -5.5, 27.43], [1.29, -9.12, 47.16], [0.92, -5.31, 47.05], [-0.54, -8.86, 46.51], [-0.58, -5.53, 46.3], [-0.62, -7.08, 45.55], [-0.65, -4.4, 44.96], [-0.29, -9.46, 44.63], [-0.5, -10.88, 43.71], [-0.47, -7.67, 43.55], [1.31, -7.1, 42.97], [-2.36, -7.6, 42.88], [-0.31, -9.25, 42.04], [-0.74, -5.83, 41.89], [1.08, -5.3, 41.42], [-2.24, -5.95, 41.13], [-2.46, -7.36, 40.2], [1.15, -8.57, 39.88], [1.43, -5.93, 39.55], [1.22, -7.35, 38.62], [-2.11, -7.99, 38.33], [-0.28, -7.47, 37.86], [-0.72, -4.08, 37.7], [1.36, -5.73, 36.92], [-2.39, -6.18, 36.76], [-0.57, -5.65, 36.28], [-0.57, -10.13, 36.0], [-0.79, -3.87, 35.07], [-0.5, -8.91, 34.74], [-0.22, -6.28, 34.41], [-0.43, -7.69, 33.49], [-0.44, -4.5, 33.2], [-1.96, -7.73, 32.72], [0.95, -8.31, 32.65], [-0.3, -5.91, 31.7], [-0.75, -10.22, 31.35], [-2.24, -6.11, 31.28], [1.15, -6.23, 30.71], [0.85, -7.78, 29.95], [-2.65, -9.77, 29.42], [-2.4, -7.06, 29.43], [-2.79, -8.4, 28.44], [0.47, -8.51, 28.23], [-0.06, -5.61, 27.46], [-1.33, -8.56, 27.47]], "largest_force_eV_per_A": 0.048}, "notes_on_the_results": {"warnings": ["The slab of Zn₂V₂O₇ carries a field, by which its levels are put 0.14 eV lower at the interface than in its middle. The values are less sure for that.", "In r²SCAN's narrower gaps the two crystals' bands overlap, so charge that passes between them may make the offsets too small.", "The joined cell has rearranged, moving an atom of O in Zn₂V₂O₇ by 1.8 Å, and another search could end elsewhere.", "Alone, the slab of Zn₂V₂O₇ has rearranged, moving an atom of O by 1.6 Å. Its bare levels are that slab's, and the work is measured against it."]}, "run_times": ["structure search with the learned potential PET-MAD and D3 (276 atoms): 775 s on 16 vCPUs (AMD EPYC).", "r²SCAN+rVV10 potentials and edges of a bulk crystal in our DFT code, 2 runs (11 to 18 atoms): 6 to 10 s each on 16 vCPUs (AMD EPYC).", "HSE06 band edges of a bulk crystal in our DFT code, 2 runs (11 to 18 atoms): 8 s each on 16 vCPUs (AMD EPYC).", "r²SCAN+rVV10 relaxation of a slab in our DFT code, 5 runs (132 to 276 atoms): 148 to 1,484 s each on 16 vCPUs (AMD EPYC, Intel Xeon).", "r²SCAN+rVV10 single point of a slab in our DFT code, 5 runs (132 to 276 atoms): 38 to 314 s each on 16 vCPUs (AMD EPYC)."]}